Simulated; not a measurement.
{"material": "Pm-3m TmTl(100) on 4H SiC(11-20)", "family": "metals on semiconductors and insulators", "design": {"substrate": "SiC 4H", "film": "TmTl", "fit": 1}, "method": "One abrupt interface between two stoichiometric slabs in vacuum, at 0 K, with the film strained to the substrate. Each crystal was relaxed beforehand in r²SCAN+rVV10 in VASP. The learned potential PET-MAD ranked its faces and endings, and with D3 chose the arrangement, and but for a ferromagnet set the film's thinning and inner displacements and each slab's far face, which DFT holds as they are. r²SCAN+rVV10 in our DFT code (PAW, 480 eV, dipole correction) relaxed up to 6 Å on each side of the interface, and the same atoms of each slab alone, for up to three pairs of endings. The values are those of the pair with the highest work of separation less what its two cuts cost in the potential. Band edges are those of the unstrained bulk crystals in HSE06, plus any spin–orbit shift from r²SCAN in VASP, lined up by the atoms' potentials in each slab's middle, and followed to the interface along any field there.", "check_against_measurements": {"summary": "The barriers were compared with published measurements on 249 pairs, whatever face was measured and with a pair's two barriers related by its measured gap, and were 0.45 eV off for electrons and 0.53 for holes (root mean square), with the largest misses on wide gaps. Their differences between two substrates under one metal beat predicting none, though for electrons only narrowly without the gaps of over 5 eV, but those between two metals on one substrate didn't: they were 0.44 eV off against 0.38, though 70% of those measured at 0.2 eV or more had the right sign. The works were compared with those of 62 pairs, mostly from liquid drops on ceramics or glass and then raised by 28% (the median by which the solid metals' calculated surface energies exceed their liquids' measured surface tensions), and were 0.76 J/m² too high on average, most of all on nitrides, SiC and diamond, and their differences were worse than predicting none (1.04 against 0.54 J/m²). The dipole is unchecked. Where two metals' barriers were calculated to differ by 0.65 eV or more, the measured difference was typically a third of that, so a ranking of metals is the calculation's, and may not hold in real contacts. The 25 electron barriers that were calculated at 0.6 eV or less, with 1.5 eV or more for holes, were 0.5 eV too low on average. About a fifth of the library was added after this comparison: most of its magnets, ordered alloys and semimetals, every crystal of over 24 atoms, and those with Pr, Nd or a noble gas. Eleven electron barriers with those metals, seven of them Cr's, were then 0.77 eV off, or 0.43 without Cr on BN, which was 2.2 eV too low. Three more were stopped unfinished.", "properties": {"electron barrier": {"bar": "missed, with an error in a change of substrate of 0.63 eV, against a bar of 0.40 and 1.31 for predicting no change", "least_change_taken_as_resolved": "0.65 eV"}, "hole barrier": {"bar": "missed, with an error in a change of substrate of 0.80 eV, against a bar of 0.40 and 1.71 for predicting no change", "least_change_taken_as_resolved": "0.8 eV"}}, "failed": {"a barrier's change between two metals on one substrate": "an error of 0.44 eV, against a bar of 0.40 and 0.38 for predicting no change", "work of separation": "an error in a change of 1.04 J/m², against a bar of 0.45 and 0.54 for predicting no change"}}, "known_limit": "Against measurements of liquid metals on crystals with a gap, this method's works of separation did worse than predicting no change. They are those of ideal, clean faces, and can be many times the measured ones, above all on diamond, SiC and nitrides. Where our DFT code holds a lanthanide's 4f shell in the core, it uses pslibrary's PAW files with an added f projector. That projector was set by agreement with VASP, so a repeat in VASP isn't wholly independent.", "warnings": ["The 4f electrons of Tm are held in the core, as for a trivalent atom.", "Nothing tests whether the two crystals would react, or whether this interface could be grown. Other faces, endings or oxygen contents can give very different values."], "substrate": {"formula": "SiC", "space_group": "P6_3mc (4H)", "lattice_lengths_A": [3.074, 3.074, 10.063], "face": "(11-20)", "cells_in_the_ending": 1, "outer_planes_before_relaxing": "Si₄C₄, Si₄C₄ at 1.5 Å", "hse06_gap_eV": 3.14, "spin_orbit_coupling_included": false, "bare_ionisation_energy_eV": 6.57, "bare_electron_affinity_eV": 3.43}, "film": {"formula": "TmTl", "space_group": "Pm-3m", "lattice_lengths_A": [3.707, 3.707, 3.707], "face": "(100)", "cells_in_the_ending": 1, "outer_planes_before_relaxing": "Tm, Tl at 1.9 Å", "bare_work_function_eV": 3.47}, "fit": "4 cells of TmTl(100) on 1 of SiC(11-20), with [011] along [1-100], in 53.6 Å² and 128 atoms; the film is strained by +1.6% and −4.0% in the plane and +3.0% along its normal", "values": {"electron_barrier_eV": 1.91, "hole_barrier_eV": 1.23, "work_of_separation_J_per_m2": 3.9, "shortest_distance_across_A": 2.34, "interface_dipole_eV": -1.87}, "standard_errors": {}, "definitions": {"electron_barrier_eV": "The substrate's conduction edge less the Fermi level.", "hole_barrier_eV": "The Fermi level less the substrate's valence edge.", "work_of_separation_J_per_m2": "The energy to part the interface into two relaxed slabs, with the film still strained.", "shortest_distance_across_A": "The shortest distance between an atom of the substrate and one of the film.", "interface_dipole_eV": "How far joining raises the film's levels against the substrate's, from where a common vacuum level puts them."}, "search": ["the learned potential PET-MAD, with D3's dispersion, relaxed 32 placings of 2 pairs of endings, and has a work of separation of 3.62 J/m² for this one", "SiC ends, before relaxing and in one cell of its face, in Si₄C₄, Si₄C₄ at 1.5 Å", "TmTl ends, before relaxing and in one cell of its face, in Tm, Tl at 1.9 Å", "the potential has no spin, and was given Y in place of Tm"], "other_endings": [], "bonding": "shortest distance across 2.34 Å (Tm–C, the film's atom first); contacts within 1.17 times their covalent radii and 0.7 Å of both atoms' shortest: Tm–C 13.1 per nm² at 2.34–2.88 Å, Tm–Si 14.9 per nm² at 2.56–2.92 Å", "structure": {"cell_A": [[5.324, 0.0, 0.0], [0.0, 10.063, 0.0], [0.0, 0.0, 46.08]], "symbols": "Si Si Si Si C C C C Si Si Si Si C C C C Si Si Si Si C C C C Si Si Si Si C C C C Si Si Si Si C C C C Si Si Si Si C C C C Si Si Si Si C C C C Si Si Si Si C C C C Si Si Si Si C C C C Si Si Si Si C C C C Si Si Si Si C C C C Si Si Si Si C C C C Tl Tm Tl Tm Tl Tm Tl Tm Tl Tm Tl Tm Tl Tm Tl Tm Tl Tm Tl Tm Tl Tm Tl Tm Tl Tm Tl Tm Tl Tm Tl Tm", "substrate_atoms": 96, "positions_from_the_learned_potential_A": [[2.85, 0.12, 6.97], [2.47, 5.15, 6.97], [1.08, 2.62, 7.0], [4.24, 7.65, 7.0], [2.64, 1.85, 6.73], [2.68, 6.88, 6.73], [0.9, 4.35, 6.81], [4.42, 9.38, 6.81], [0.02, 10.05, 8.25], [5.3, 5.02, 8.24], [3.54, 2.51, 8.22], [1.78, 7.54, 8.22], [5.3, 1.87, 8.26], [0.02, 6.9, 8.26], [3.55, 4.39, 8.26], [1.77, 9.42, 8.26], [2.67, 10.06, 9.83], [2.65, 5.03, 9.83], [0.88, 2.52, 9.83], [4.44, 7.55, 9.83], [2.66, 1.89, 9.8], [2.66, 6.92, 9.8], [0.87, 4.41, 9.81], [4.45, 9.44, 9.82], [0.0, 10.06, 11.35], [5.32, 5.03, 11.35], [3.55, 2.51, 11.35], [1.78, 7.54, 11.35], [5.32, 1.88, 11.35], [0.0, 6.91, 11.35], [3.55, 4.41, 11.35], [1.78, 9.44, 11.35], [2.66, 10.06, 12.89], [2.66, 5.03, 12.89], [0.89, 2.52, 12.89], [4.44, 7.55, 12.89], [2.66, 1.88, 12.89], [2.66, 6.92, 12.89], [0.89, 4.41, 12.89], [4.44, 9.44, 12.89], [0.0, 10.06, 14.42], [0.0, 5.03, 14.42], [3.55, 2.52, 14.42], [1.77, 7.55, 14.42], [0.0, 1.88, 14.42], [0.0, 6.92, 14.42], [3.55, 4.41, 14.42], [1.77, 9.44, 14.42], [2.66, 10.06, 15.96], [2.66, 5.03, 15.96], [0.89, 2.52, 15.96], [4.44, 7.55, 15.96], [2.66, 1.88, 15.96], [2.66, 6.92, 15.96], [0.89, 4.41, 15.96], [4.44, 9.44, 15.96], [0.0, 10.06, 17.5], [0.0, 5.03, 17.5], [3.55, 2.52, 17.5], [1.77, 7.55, 17.5], [0.0, 1.88, 17.5], [0.0, 6.92, 17.5], [3.55, 4.41, 17.5], [1.77, 9.44, 17.5], [2.66, 10.06, 19.03], [2.66, 5.03, 19.04], [0.88, 2.52, 19.04], [4.44, 7.54, 19.04], [2.66, 1.88, 19.03], [2.67, 6.91, 19.03], [0.88, 4.41, 19.03], [4.44, 9.44, 19.03], [0.01, 0.0, 20.56], [5.32, 5.02, 20.57], [3.55, 2.52, 20.55], [1.78, 7.54, 20.56], [5.32, 1.89, 20.59], [0.01, 6.91, 20.57], [3.53, 4.41, 20.6], [1.78, 9.44, 20.56], [2.66, 10.06, 22.1], [2.64, 5.02, 22.17], [0.86, 2.53, 22.15], [4.47, 7.52, 22.13], [2.63, 1.87, 22.06], [2.68, 6.91, 22.08], [0.86, 4.41, 22.11], [4.43, 9.42, 22.08], [0.04, 0.04, 23.54], [5.22, 5.07, 23.6], [3.53, 2.49, 23.54], [1.75, 7.62, 23.56], [0.01, 1.91, 23.71], [0.02, 6.94, 23.7], [3.48, 4.39, 23.73], [1.83, 9.48, 23.64], [1.72, 8.34, 39.35], [4.39, 8.34, 37.53], [1.73, 8.35, 35.61], [4.39, 8.34, 33.6], [1.72, 8.34, 31.69], [4.35, 8.35, 29.64], [1.54, 8.34, 27.5], [4.04, 8.25, 25.33], [1.72, 3.31, 39.35], [4.39, 3.31, 37.53], [1.73, 3.32, 35.61], [4.39, 3.31, 33.6], [1.72, 3.31, 31.69], [4.41, 3.3, 29.66], [1.81, 3.3, 27.7], [4.51, 3.37, 25.81], [4.39, 0.79, 39.35], [1.72, 0.8, 37.53], [4.39, 0.8, 35.61], [1.72, 0.8, 33.6], [4.39, 0.8, 31.69], [1.71, 0.74, 29.61], [4.34, 0.69, 27.55], [1.66, 0.98, 25.51], [4.39, 5.82, 39.35], [1.72, 5.83, 37.53], [4.39, 5.83, 35.61], [1.72, 5.83, 33.6], [4.39, 5.83, 31.69], [1.73, 5.87, 29.64], [4.43, 5.93, 27.61], [1.81, 5.63, 25.58]], "relaxed_positions_A": [[2.85, 0.12, 6.97], [2.47, 5.15, 6.97], [1.08, 2.62, 7.0], [4.24, 7.65, 7.0], [2.64, 1.85, 6.73], [2.68, 6.88, 6.73], [0.9, 4.35, 6.81], [4.42, 9.38, 6.81], [0.02, 10.05, 8.25], [5.3, 5.02, 8.24], [3.54, 2.51, 8.22], [1.78, 7.54, 8.22], [5.3, 1.87, 8.26], [0.02, 6.9, 8.26], [3.55, 4.39, 8.26], [1.77, 9.42, 8.26], [2.67, 10.06, 9.83], [2.65, 5.03, 9.83], [0.88, 2.52, 9.83], [4.44, 7.55, 9.83], [2.66, 1.89, 9.8], [2.66, 6.92, 9.8], [0.87, 4.41, 9.81], [4.45, 9.44, 9.82], [0.0, 10.06, 11.35], [5.32, 5.03, 11.35], [3.55, 2.51, 11.35], [1.78, 7.54, 11.35], [5.32, 1.88, 11.35], [0.0, 6.91, 11.35], [3.55, 4.41, 11.35], [1.78, 9.44, 11.35], [2.66, 10.06, 12.89], [2.66, 5.03, 12.89], [0.89, 2.52, 12.89], [4.44, 7.55, 12.89], [2.66, 1.88, 12.89], [2.66, 6.92, 12.89], [0.89, 4.41, 12.89], [4.44, 9.44, 12.89], [0.0, 10.06, 14.42], [0.0, 5.03, 14.42], [3.55, 2.52, 14.42], [1.77, 7.55, 14.42], [0.0, 1.88, 14.42], [0.0, 6.92, 14.42], [3.55, 4.41, 14.42], [1.77, 9.44, 14.42], [2.66, 10.06, 15.96], [2.66, 5.03, 15.96], [0.89, 2.52, 15.96], [4.44, 7.55, 15.96], [2.66, 1.88, 15.96], [2.66, 6.92, 15.96], [0.89, 4.41, 15.96], [4.44, 9.44, 15.96], [0.0, 10.06, 17.5], [0.0, 5.03, 17.5], [3.55, 2.52, 17.5], [1.77, 7.55, 17.5], [0.0, 1.88, 17.5], [0.0, 6.92, 17.5], [3.55, 4.41, 17.5], [1.77, 9.44, 17.5], [2.66, 10.06, 19.03], [2.66, 5.03, 19.04], [0.88, 2.52, 19.04], [4.44, 7.55, 19.04], [2.66, 1.89, 19.03], [2.67, 6.92, 19.03], [0.88, 4.41, 19.04], [4.44, 9.44, 19.04], [0.01, 0.01, 20.57], [5.32, 5.03, 20.58], [3.55, 2.53, 20.56], [1.78, 7.54, 20.57], [5.32, 1.89, 20.59], [0.01, 6.92, 20.58], [3.53, 4.42, 20.6], [1.77, 9.44, 20.57], [2.65, 10.07, 22.11], [2.64, 5.02, 22.17], [0.86, 2.53, 22.16], [4.46, 7.53, 22.14], [2.63, 1.88, 22.06], [2.68, 6.92, 22.11], [0.86, 4.42, 22.12], [4.42, 9.43, 22.1], [-0.04, 0.04, 23.62], [5.2, 5.07, 23.62], [3.5, 2.46, 23.58], [1.76, 7.65, 23.61], [0.03, 1.92, 23.73], [0.02, 6.94, 23.72], [3.47, 4.4, 23.75], [1.81, 9.5, 23.66], [1.78, 8.29, 39.04], [4.44, 8.29, 37.21], [1.78, 8.3, 35.29], [4.44, 8.29, 33.29], [1.78, 8.29, 31.38], [4.4, 8.31, 29.46], [1.56, 8.28, 27.4], [4.06, 8.14, 25.32], [1.78, 3.26, 39.04], [4.44, 3.26, 37.21], [1.78, 3.26, 35.29], [4.44, 3.26, 33.29], [1.78, 3.26, 31.38], [4.45, 3.24, 29.44], [1.84, 3.29, 27.6], [4.56, 3.35, 25.74], [4.44, 0.74, 39.04], [1.78, 0.75, 37.21], [4.44, 0.75, 35.29], [1.78, 0.75, 33.29], [4.44, 0.75, 31.38], [1.77, 0.71, 29.36], [4.41, 0.61, 27.47], [1.75, 1.0, 25.4], [4.44, 5.77, 39.04], [1.78, 5.78, 37.21], [4.44, 5.78, 35.29], [1.78, 5.78, 33.29], [4.44, 5.78, 31.38], [1.78, 5.81, 29.42], [4.46, 5.89, 27.54], [1.91, 5.53, 25.38]], "largest_force_eV_per_A": 0.023}, "run_times": ["structure search with the learned potential PET-MAD and D3 (128 atoms): 431 s on 16 vCPUs (AMD EPYC).", "r²SCAN+rVV10 potentials and edges of a bulk crystal in our DFT code (8 atoms): 9 s on 16 vCPUs (AMD EPYC).", "HSE06 band edges of a bulk crystal in our DFT code (8 atoms): 6 s on 16 vCPUs (AMD EPYC).", "r²SCAN+rVV10 relaxation of a slab in our DFT code, 3 runs (32 to 128 atoms): 45 to 272 s each on 16 vCPUs (AMD EPYC).", "r²SCAN+rVV10 single point of a slab in our DFT code, 3 runs (32 to 128 atoms): 44 to 169 s each on 16 vCPUs (AMD EPYC, Intel Xeon)."]}